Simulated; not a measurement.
{"property": "energy of slip along a plane", "host": "Al3Sc", "host_structure": "L1₂", "slip": "slip by 1/2[1 1 0] on (0 0 1)", "series": ["The slip by 1/2[1 1 0] on (0 0 1) in L1₂ crystals", "Slip in L1₂ Al3Sc"], "definition": "It's the generalised stacking-fault energy: the excess over the perfect crystal, for each unit of area, as the crystal above a plane slips on that below. Its highest value is the unstable fault energy, and isn't a dislocation's Peierls barrier. On the straight path the atoms and the cell relax only along the normal. No atom relaxes along the vector, and the plane keeps its smallest cell, so a lower route may exist. Where the plane has unlike gaps between its layers of atoms, the curve is for one of them, which the structure shows.", "method": "r²SCAN, with plane waves and PAW, in a leaning periodic cell of 20 atoms with no vacuum, and one slip plane in its 20 Å. The learned potential PET-MAD mapped 121 shifts, up to 1.0 Å to either side of the straight path. It found no route over 4% lower, and r²SCAN's top fell by under 2% when it was shaken and freed sideways. The plane waves faded out smoothly about a cutoff of 330 eV, with Gaussian smearing of 0.2 eV, and energies are taken to zero width. It was relaxed on 8×8×2 k-points, and its energy is on 14×14×2. The DFT code's search for lower electronic states ran on each final structure, and included magnetic ones. PBEsol, RPBE and LDA repeated the highest points and the end as single points on r²SCAN's structures, at 300, 300 and 300 eV. The structures were scaled by 0.996 for PBEsol, 1.013 for RPBE and 0.987 for LDA, which brings the pure host to that functional's own volume. There is no spin–orbit coupling, and no vibration or temperature. Neighbours are listed out to 3.53 Å, or to 1.22 times the nearest one's distance if that is more.", "known_errors": "The energy of slip hasn't been checked against measurements. Cells half as long again moved six curves' tops by 0.3% on average. A search on a wider grid, with about four times the points, found no lower unbroken path for any of 20 curves drawn at random.", "geometry_r2SCAN": {"vector_in_the_printed_cells_ang": [-2.043, -2.043, 0.0], "its_length_ang": 2.89, "gap_between_the_atomic_planes_ang": 2.043}, "straight_path": {"highest_energy_mJ_per_m2": {"r2SCAN": 1143, "PBEsol": 1081, "RPBE": 935, "LDA": 1129}, "agreement": "The methods agree on the sign. They span 208, or 19% of their mean size.", "its_share_of_the_vector": 0.5, "steepest_slope_r2SCAN_GPa": 12.66, "curve_r2SCAN": {"share_of_the_vector": [0.1, 0.2, 0.3, 0.4, 0.5, 0.6, 0.7, 0.8, 0.9, 1.0], "energy_mJ_per_m2": [152, 492, 831, 1058, 1143, 1100, 946, 714, 476, 367], "restoring_stress_GPa": [9.7, 12.63, 10.1, 5.33, 0.73, -3.37, -6.86, -8.74, -6.94, 0.0], "expansion_along_the_normal_ang": [0.04, 0.13, 0.24, 0.35, 0.45, 0.51, 0.49, 0.44, 0.37, 0.34], "shortest_distance_across_the_plane_ang": ["Sc–Al 2.79", "Sc–Al 2.77", "Sc–Al 2.78", "Al–Al 2.82", "Al–Al 2.85", "Al–Al 2.87", "Al–Al 2.86", "Al–Al 2.83", "Al–Al 2.82", "Al–Al 2.91"]}, "at_the_highest_point_r2SCAN": {"on_the_coarser_mesh_mJ_per_m2": 1148, "nearest_inequivalent_atoms": [{"element": "Al", "height_ang": -3.24, "neighbours_ang": "2 Sc at 2.863, 2 Al at 2.867, 4 Al at 2.890, 2 Sc at 2.895, 2 Al at 2.896", "bader_charge_e": -0.43}, {"element": "Al", "height_ang": -1.23, "neighbours_ang": "2 Al at 2.850, 4 Al at 2.867, 4 Sc at 2.890", "bader_charge_e": -0.48}, {"element": "Sc", "height_ang": -1.23, "neighbours_ang": "2 Al at 2.856, 4 Al at 2.863, 4 Al at 2.890", "bader_charge_e": 1.28}, {"element": "Al", "height_ang": 1.23, "neighbours_ang": "1 Al at 2.850, 1 Sc at 2.856, 2 Al at 2.865, 4 Al at 2.890, 2 Sc at 2.941", "bader_charge_e": -0.38}, {"element": "Al", "height_ang": 3.24, "neighbours_ang": "4 Al at 2.865, 4 Sc at 2.892, 4 Al at 2.943", "bader_charge_e": -0.34}, {"element": "Sc", "height_ang": 3.35, "neighbours_ang": "4 Al at 2.866, 4 Al at 2.892, 4 Al at 2.941", "bader_charge_e": 1.27}], "cell_ang": [[4.087, 0.0, 0.0], [0.0, 4.087, 0.0], [-1.022, -1.022, 20.885]], "atoms_ang": ["Al 0.000 2.043 0.879", "Al 2.043 0.000 0.879", "Al 2.043 2.043 2.926", "Sc 0.000 0.000 2.927", "Al 0.000 2.043 4.978", "Al 2.043 0.000 4.978", "Al 2.043 2.043 6.990", "Sc 0.000 0.000 6.983", "Al 3.065 1.022 9.447", "Al 1.022 3.065 9.447", "Al 1.022 1.022 11.454", "Sc 3.065 3.065 11.562", "Al 3.065 1.022 13.572", "Al 1.022 3.065 13.572", "Al 1.022 1.022 15.615", "Sc 3.065 3.065 15.621", "Al 3.065 1.022 17.667", "Al 1.022 3.065 17.667", "Al 1.022 1.022 19.716", "Sc 3.065 3.065 19.715"]}}, "energy_at_the_straight_path's_end_mJ_per_m2": {"r2SCAN": 367, "PBEsol": 335, "RPBE": 280, "LDA": 372}, "perfect_crystal_r2SCAN": {"space_group": "Pm-3m (221)", "unstrained_cell_to_which_the_indices_refer": {"a_ang": 4.087, "b_ang": 4.087, "c_ang": 4.087, "alpha": 90.0, "beta": 90.0, "gamma": 90.0}, "bulk_modulus_at_fixed_shape_and_sites_GPa": 94, "atoms": [{"element": "Al", "neighbours_ang": "8 Al at 2.890, 4 Sc at 2.890", "bader_charge_e": -0.42}, {"element": "Sc", "neighbours_ang": "12 Al at 2.890", "bader_charge_e": 1.26}]}, "run_times": ["r²SCAN relaxation of the perfect crystal, in the DFT code (4 atoms): 14 s on 8 vCPUs (AMD EPYC).", "a search of paths of slip on the learned potential PET-MAD (12 atoms): 27 s on 16 vCPUs (Intel Xeon).", "r²SCAN single points of the perfect crystal, in the DFT code (20 atoms): 36 s on 8 vCPUs (AMD EPYC).", "r²SCAN relaxations and single points along a slip, in the DFT code, 2 runs (20 atoms): 118 to 619 s each on 16 vCPUs (AMD EPYC).", "PBEsol search for the perfect crystal's volume, in the DFT code (4 atoms): 5 s on 8 vCPUs (AMD EPYC).", "PBEsol single points on r²SCAN's structures, in the DFT code (20 atoms): 79 s on 16 vCPUs (AMD EPYC).", "RPBE search for the perfect crystal's volume, in the DFT code (4 atoms): 6 s on 8 vCPUs (AMD EPYC).", "RPBE single points on r²SCAN's structures, in the DFT code (20 atoms): 60 s on 16 vCPUs (AMD EPYC).", "LDA search for the perfect crystal's volume, in the DFT code (4 atoms): 5 s on 8 vCPUs (AMD EPYC).", "LDA single points on r²SCAN's structures, in the DFT code (20 atoms): 41 s on 16 vCPUs (AMD EPYC)."]}